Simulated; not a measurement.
{"formula": "Hf2Ir3In2", "space_group": "R-3m", "property": "plasma frequency and Fermi velocity", "method": {"name": "r²SCAN", "program": "The DFT code and BoltzTraP2 26.3.1", "known_error": "In our tests on 28 metals, its plasma frequencies missed the measured ones by 13% in the median and were mostly too high, most of all in the magnets Fe and FeSn, at 1.7 and 2.6 times the measured."}, "notes": ["BoltzTraP2 interpolated the bands from 169 irreducible k-points. The sums over the Fermi surface are at 300 K, without spin–orbit coupling. The plasma frequency is Drude's, unscreened. All electrons are taken to have one mean free path λ, which isn't calculated. Correlations that make electrons heavier are left out."], "values": {"plasma_frequency_eV": 3.63, "rms_fermi_velocity_1e5_m_per_s": 6.02, "resistivity_times_mean_free_path_1e-16_ohm_m2": 23.9, "lowest_plasma_frequency_eV": 3.5, "highest_plasma_frequency_eV": 3.87, "resistivity_times_mean_free_path_along_best_axis_1e-16_ohm_m2": 21.1, "resistivity_times_mean_free_path_along_worst_axis_1e-16_ohm_m2": 25.5}, "structure": {"cell": {"a": 4.57, "c": 21.852}, "sites": [["Hf", "6c", 0, 0, 0.3812], ["Ir", "3a", 0, 0, 0], ["Ir", "6c", 0, 0, 0.2571], ["In", "6c", 0, 0, 0.13]], "relaxed_in": "r²SCAN", "starting_structure": "a guess, made by putting other elements into another crystal's structure, and relaxing or resizing it with learned potentials"}, "ground_state": {"method": "r²SCAN", "program": "dft", "energy_above_hull_meV_per_atom": 0, "magnetic_order": "none"}, "notes_on_the_results": {"notes": ["The plasma frequency is 3.50 eV in the ab plane and 3.87 along c, with a root mean square of 3.63. On their own k-mesh, these sums have 0.26 states per eV and atom at the Fermi level.", "The resistivity times λ is 25.5 × 10⁻¹⁶ Ω m² in the ab plane and 21.1 along c, with a harmonic mean of 23.9."]}, "run_times": {"this_property": ["r²SCAN single point with band energies, 2 runs (7 atoms, 392 k-points): 17 s (bands at 72 k-points) and 25 s (bands at 169 k-points) on 4 vCPUs (AMD EPYC).", "r²SCAN single point with band energies (7 atoms, 392 k-points, bands at 320 k-points): 14 s on 16 vCPUs (AMD EPYC).", "BoltzTraP2, band interpolation and Boltzmann transport, 2 runs (7 atoms, 3 bands): 6 s (169 irreducible k-points) and 7 s (72 irreducible k-points) on 4 vCPUs (AMD EPYC).", "Together these used 7.4 vCPU-minutes."]}}